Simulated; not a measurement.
{"formula": "CaScAu2", "space_group": "P4/mmm", "property": "Bader charges", "method": {"name": "r²SCAN, with Bader's analysis of the density", "program": "our DFT code", "known_error": "In our tests on over 100 crystals, our DFT code's and VASP's mean charges of an element differed by 0.01 e in the median, and by about 0.3 e at most, in perchlorates, where our DFT code's match a calculation with all the electrons."}, "notes": ["A Bader charge is not an oxidation state: in a salt it's usually smaller, and in an alloy it also counts how the atoms share the space.", "Our own script averages the atoms' charges, and gives any maximum of the density on a bond between two like atoms of a non-metal or metalloid to those atoms.", "Electrons between the atoms, as in an electride, count as an atom's unless the density has a maximum there.", "The values leave out spin–orbit coupling."], "structure": {"cell": {"a": 3.458, "c": 7.15}, "sites": [["Ca", "1a", 0, 0, 0], ["Sc", "1b", 0, 0, 0.5], ["Au", "2h", 0.5, 0.5, 0.2869]], "relaxed_in": "r²SCAN", "starting_structure": "a guess, made by putting other elements into a known structure and scaling its cell"}, "values": {"mean_charges_e": {"Ca": 1.38, "Sc": 1.66, "Au": -1.52}, "mean_basin_volumes_Å3": {"Ca": 14.0, "Sc": 10.9, "Au": 30.3}}, "ground_state": {"method": "r²SCAN", "program": "our DFT code", "energy_above_hull_meV_per_atom": 17, "magnetic_order": "none"}, "notes_on_the_results": {"notes": ["The remaining notes are on the crystal's structure and ground state.", "Spin–orbit coupling takes the ground state's density of states at the Fermi level from 0.67 to 0.53 per eV per atom."]}, "run_times": {"this_property": ["Our DFT code, r²SCAN single point with Bader charges (4 atoms, 2,400 k-points): 19 s on 4 vCPUs (AMD EPYC)."]}}